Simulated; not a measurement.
{"material": "Im-3m Ta(110) on Ia-3 Dy₂O₃(110)", "family": "metals on semiconductors and insulators", "design": {"substrate": "Dy2O3", "film": "Ta", "fit": 1}, "method": "One abrupt interface between two stoichiometric slabs in vacuum, at 0 K, with the film strained to the substrate. Indices are on the axes of each space group's standard setting. Each crystal was relaxed beforehand in r²SCAN+rVV10 in VASP. The learned potential PET-MAD ranked its faces and endings, and with D3 chose the arrangement, and but for magnetic metals and some other magnets set the film's thinning and inner displacements and each slab's far face, which DFT holds as they are. r²SCAN+rVV10 in our DFT code (PAW, 480 eV, dipole correction) relaxed up to 6 Å on each side of the interface, and the same atoms of each slab alone, for up to three pairs of endings. The values are those of the pair with the highest work of separation less the cost of its two cuts, which is the potential's less what the bare slabs gain in DFT. Band edges are those of the unstrained bulk crystals in HSE06, plus any spin–orbit shift from r²SCAN in VASP, lined up by the atoms' potentials in each slab's middle, and followed to the interface along any field there.", "check_against_measurements": {"summary": "The barriers were compared with published measurements on 249 pairs, whatever face was measured and with a pair's two barriers related by its measured gap, and were 0.45 eV off for electrons and 0.53 for holes (root mean square), with the largest misses on wide gaps. Their differences between two substrates under one metal beat predicting none, though for electrons only narrowly without the gaps of over 5 eV, but those between two metals on one substrate didn't: they were 0.44 eV off against 0.38, though 70% of those measured at 0.2 eV or more had the right sign. The works were compared with those of 62 pairs, mostly from liquid drops on ceramics or glass and then raised by 28% (the median by which the solid metals' calculated surface energies exceed their liquids' measured surface tensions), and were 0.76 J/m² too high on average, most of all on nitrides, SiC and diamond, and their differences were worse than predicting none (1.04 against 0.54 J/m²). The dipole is unchecked. Where two metals' barriers were calculated to differ by 0.65 eV or more, the measured difference was typically a third of that, so a ranking of metals is the calculation's, and may not hold in real contacts. The 25 electron barriers that were calculated at 0.6 eV or less, with 1.5 eV or more for holes, were 0.5 eV too low on average. About a fifth of the library was added after this comparison: most of its magnets, ordered alloys and semimetals, every crystal of over 24 atoms, and those with Pr, Nd or a noble gas. Eleven electron barriers with those metals, seven of them Cr's, were then 0.77 eV off, or 0.43 without Cr on BN, which was 2.2 eV too low. Three more were stopped unfinished.", "properties": {"electron barrier": {"bar": "missed, with an error in a change of substrate of 0.63 eV, against a bar of 0.40 and 1.31 for predicting no change", "least_change_taken_as_resolved": "0.65 eV"}, "hole barrier": {"bar": "missed, with an error in a change of substrate of 0.80 eV, against a bar of 0.40 and 1.71 for predicting no change", "least_change_taken_as_resolved": "0.8 eV"}}, "failed": {"a barrier's change between two metals on one substrate": "an error of 0.44 eV, against a bar of 0.40 and 0.38 for predicting no change", "work of separation": "an error in a change of 1.04 J/m², against a bar of 0.45 and 0.54 for predicting no change"}}, "known_limit": "Against measurements of liquid metals on crystals with a gap, this method's works of separation did worse than predicting no change. They are those of ideal, clean faces, and can be many times the measured ones, above all on diamond, SiC and nitrides. Where our DFT code holds a lanthanide's 4f shell in the core, it uses pslibrary's PAW files with an added f projector. That projector was set by agreement with VASP, so a repeat in VASP isn't wholly independent.", "warnings": ["The 4f electrons of Dy are held in the core, as for a trivalent atom, by pslibrary's PAW files with an added f projector that was set by agreement with VASP.", "Only those faces of Dy₂O₃ that have small cells were tried, so it may have one of lower energy.", "Nothing tests how far the two crystals would react in time, or whether this interface could be grown. Other faces, endings or oxygen contents can give very different values."], "substrate": {"formula": "Dy2O3", "space_group": "Ia-3", "lattice_lengths_A": [10.57, 10.57, 10.57], "face": "(110)", "cells_in_the_ending": 1, "outer_planes_before_relaxing": "DyO₃, Dy₃O₂ at 0.4 Å, O at 0.6 Å, Dy₃O₃ at 2.1 Å", "on_the_relaxed_bare_face": "each element's outermost atom lies at a depth of 0.0 Å for O and 0.2 Å for Dy", "hse06_gap_eV": 5.49, "r2scan_rvv10_gap_without_spin_orbit_coupling_eV": 4.43, "spin_orbit_coupling_included": true, "bare_ionisation_energy_eV": 6.06, "bare_electron_affinity_eV": 0.57}, "film": {"formula": "Ta", "space_group": "Im-3m", "lattice_lengths_A": [3.294, 3.294, 3.294], "face": "(110)", "cells_in_the_ending": 1, "outer_planes_before_relaxing": "Ta, Ta at 2.3 Å", "note": "The lattice lengths are the unstrained crystal's, and the bare levels the strained film's.", "bare_work_function_eV": 5.08}, "fit": "22 cells of Ta(110) on 2 of Dy₂O₃(110), with [1-13] along [001], in 158.0 Å² and 310 atoms; the film is strained by −3.2% and −3.2% in the plane and +3.5% along its normal", "values": {"electron_barrier_eV": 1.16, "hole_barrier_eV": 4.34, "work_of_separation_J_per_m2": 1.79, "shortest_distance_across_A": 2.0, "interface_dipole_eV": 3.35}, "standard_errors": {}, "definitions": {"electron_barrier_eV": "The substrate's conduction edge less the Fermi level.", "hole_barrier_eV": "The Fermi level less the substrate's valence edge.", "work_of_separation_J_per_m2": "The energy to part the interface into two relaxed slabs, with the film still strained.", "shortest_distance_across_A": "The shortest distance between an atom of the substrate and one of the film.", "interface_dipole_eV": "How far joining raises the film's levels against the substrate's, from where a common vacuum level puts them."}, "search": ["the learned potential PET-MAD, with D3's dispersion, relaxed 32 placings of 2 pairs of endings, and has a work of separation of 1.93 J/m² for this one", "Dy₂O₃ ends, before relaxing and in one cell of its face, in DyO₃, Dy₃O₂ at 0.4 Å, O at 0.6 Å, Dy₃O₃ at 2.1 Å", "the potential has no spin, and was given Y in place of Dy"], "other_endings": ["in the same DFT with Dy₂O₃ ending in Dy₃O₃, DyO₃ at 0.4 Å, DyO₃ at 1.9 Å, Dy₃O₂ at 2.2 Å, which ranks 0.09 J/m² behind: electron barrier 1.11 eV, hole barrier 4.39 eV, dipole +3.61 eV and work of separation 1.71 J/m², with a bare ionisation energy of 5.86 eV for Dy₂O₃ and Ta–O nearest across (its joined cell's furthest atom, of O, moved 0.98 Å)"], "bonding": "shortest distance across 2.00 Å (Ta–O, the film's atom first); contacts within 1.17 times their covalent radii and 0.7 Å of both atoms' shortest: Ta–O 7.0 per nm² at 2.00–2.23 Å, Ta–Dy 7.0 per nm² at 2.91–3.35 Å", "structure": {"cell_A": [[6.102, 8.63, 0.0], [-12.205, 8.63, 0.0], [0.0, 0.0, 43.2]], "symbols": "Dy O O O Dy Dy O O O Dy O Dy O O Dy Dy O O Dy O Dy O O O Dy Dy O O O Dy O Dy O O Dy Dy O O Dy O Dy O O O Dy Dy O O O Dy O Dy O O Dy Dy O O Dy O Dy O O O Dy Dy O O O Dy O Dy O O Dy Dy O O Dy O Dy O O O Dy Dy O O O Dy O Dy O O Dy Dy O O Dy O Dy O O O Dy Dy O O O Dy O Dy O O Dy Dy O O Dy O Dy O O O Dy Dy O O O Dy O Dy O O Dy Dy O O Dy O Dy O O O Dy Dy O O O Dy O Dy O O Dy Dy O O Dy O Dy O O O Dy Dy O O O Dy O Dy O O Dy Dy O O Dy O Dy O O O Dy Dy O O O Dy O Dy O O Dy Dy O O Dy O Ta Ta Ta Ta Ta Ta Ta Ta Ta Ta Ta Ta Ta Ta Ta Ta Ta Ta Ta Ta Ta Ta Ta Ta Ta Ta Ta Ta Ta Ta Ta Ta Ta Ta Ta Ta Ta Ta Ta Ta Ta Ta Ta Ta Ta Ta Ta Ta Ta Ta Ta Ta Ta Ta Ta Ta Ta Ta Ta Ta Ta Ta Ta Ta Ta Ta Ta Ta Ta Ta Ta Ta Ta Ta Ta Ta Ta Ta Ta Ta Ta Ta Ta Ta Ta Ta Ta Ta Ta Ta Ta Ta Ta Ta Ta Ta Ta Ta Ta Ta Ta Ta Ta Ta Ta Ta Ta Ta Ta Ta", "substrate_atoms": 200, "positions_from_the_learned_potential_A": [[1.73, 5.12, 7.11], [5.41, 7.99, 7.08], [-7.06, 9.45, 7.06], [-8.28, 13.76, 7.15], [-7.83, 11.55, 7.31], [-1.75, 7.25, 7.33], [-5.72, 11.9, 7.46], [2.04, 3.06, 7.4], [-0.43, 5.51, 7.27], [-4.91, 9.81, 7.49], [-0.76, 8.54, 8.7], [4.39, 6.59, 8.69], [2.03, 6.39, 8.82], [-0.49, 2.27, 8.98], [-1.5, 4.28, 8.95], [-7.66, 8.61, 9.01], [-5.61, 14.95, 9.1], [-8.19, 10.8, 9.34], [-10.52, 10.64, 9.3], [-5.42, 8.72, 9.35], [-1.33, 7.39, 10.71], [-5.62, 11.87, 10.76], [-8.14, 14.23, 10.74], [-0.47, 5.25, 10.84], [1.72, 5.67, 10.94], [-4.4, 9.99, 10.92], [2.05, 3.47, 11.01], [0.83, 7.83, 11.08], [-11.36, 9.42, 11.1], [-7.81, 12.02, 11.16], [3.9, 8.62, 12.47], [-4.77, 13.08, 12.55], [-2.32, 6.71, 12.56], [-8.43, 10.47, 12.71], [4.58, 6.47, 12.79], [1.53, 2.16, 12.79], [-0.73, 2.48, 12.88], [2.32, 6.24, 13.02], [1.72, 8.49, 13.03], [-6.95, 12.95, 13.11], [-4.38, 9.57, 14.42], [2.2, 3.51, 14.5], [-0.85, 5.11, 14.51], [-11.21, 9.49, 14.59], [-1.72, 7.27, 14.66], [-7.82, 11.59, 14.66], [0.47, 7.7, 14.74], [5.11, 7.37, 14.82], [-6.58, 9.72, 14.83], [1.33, 5.53, 14.9], [-6.83, 12.86, 16.21], [1.33, 2.3, 16.29], [-4.05, 10.74, 16.3], [2.58, 6.61, 16.44], [-7.63, 8.63, 16.53], [-1.53, 4.32, 16.53], [-8.68, 10.65, 16.62], [-2.05, 6.52, 16.76], [-7.43, 14.96, 16.77], [0.73, 4.4, 16.85], [-7.43, 11.73, 18.16], [0.47, 7.54, 18.23], [-11.21, 9.89, 18.24], [-6.58, 9.56, 18.32], [-4.38, 9.99, 18.4], [1.72, 5.67, 18.4], [5.11, 7.77, 18.48], [-5.25, 12.15, 18.55], [-8.3, 13.75, 18.56], [-1.72, 7.69, 18.64], [0.88, 4.34, 20.03], [-7.84, 8.76, 19.99], [-8.4, 11.03, 20.1], [-5.43, 14.74, 20.21], [-10.66, 10.79, 20.24], [4.56, 6.47, 20.25], [2.33, 6.8, 20.44], [-3.79, 10.51, 20.57], [-1.3, 4.22, 20.48], [-10.05, 8.61, 20.57], [1.75, 5.3, 21.99], [5.22, 7.85, 22.14], [-7.03, 9.37, 22.0], [-8.13, 13.78, 22.11], [-7.83, 11.54, 22.21], [-1.7, 7.4, 22.1], [-5.6, 11.92, 22.29], [2.07, 3.1, 22.29], [-0.43, 5.53, 22.32], [-4.88, 9.72, 22.41], [-0.53, 8.8, 23.29], [4.49, 6.55, 23.79], [2.24, 6.59, 24.06], [-0.55, 2.46, 24.21], [-1.5, 4.57, 23.97], [-7.9, 8.29, 23.79], [-5.53, 14.68, 24.18], [-8.28, 10.51, 24.29], [-10.56, 10.51, 24.02], [-5.7, 8.52, 24.38], [-1.32, 13.75, 7.11], [-3.74, 7.99, 7.08], [2.09, 9.45, 7.06], [-5.23, 5.13, 7.15], [1.32, 11.55, 7.31], [-4.8, 15.88, 7.33], [-2.67, 3.27, 7.46], [-1.01, 11.7, 7.4], [-3.49, 14.14, 7.27], [4.25, 9.81, 7.49], [-9.91, 8.54, 8.7], [-4.77, 6.59, 8.69], [-7.12, 6.39, 8.82], [-3.54, 10.9, 8.98], [-4.55, 12.91, 8.95], [1.5, 8.61, 9.01], [-2.56, 6.32, 9.1], [0.96, 10.8, 9.34], [-1.37, 10.64, 9.3], [3.73, 8.72, 9.35], [-4.38, 16.02, 10.71], [-2.57, 3.24, 10.76], [-5.09, 5.6, 10.74], [-3.53, 13.88, 10.84], [-7.43, 5.67, 10.94], [-1.35, 1.36, 10.92], [-1.0, 12.1, 11.01], [-8.32, 7.83, 11.08], [-2.2, 9.42, 11.1], [-4.76, 3.39, 11.16], [-5.25, 8.62, 12.47], [-1.72, 4.45, 12.55], [-5.38, 15.34, 12.56], [0.73, 10.47, 12.71], [-4.58, 6.47, 12.79], [-1.53, 10.79, 12.79], [-3.78, 11.11, 12.88], [-6.83, 6.24, 13.02], [-7.43, 8.49, 13.03], [-3.9, 4.32, 13.11], [-1.33, 0.94, 14.42], [-0.85, 12.14, 14.5], [-3.9, 13.74, 14.51], [-2.05, 9.49, 14.59], [-4.77, 15.9, 14.66], [1.33, 11.59, 14.66], [-8.68, 7.7, 14.74], [-4.05, 7.37, 14.82], [2.58, 9.72, 14.83], [-1.72, 14.16, 14.9], [-3.78, 4.23, 16.21], [-1.72, 10.93, 16.29], [-1.0, 2.11, 16.3], [-6.58, 6.61, 16.44], [1.53, 8.63, 16.53], [-4.58, 12.95, 16.53], [0.47, 10.65, 16.62], [-5.11, 15.15, 16.76], [-4.38, 6.33, 16.77], [-2.32, 13.03, 16.85], [-4.38, 3.1, 18.16], [-8.68, 7.54, 18.23], [-2.05, 9.89, 18.24], [2.58, 9.56, 18.32], [-1.33, 1.36, 18.4], [-7.43, 5.67, 18.4], [-4.05, 7.77, 18.48], [-2.2, 3.52, 18.55], [-5.25, 5.12, 18.56], [-10.88, 7.69, 18.64], [-2.22, 12.94, 19.95], [1.35, 8.78, 20.03], [0.77, 11.01, 20.06], [-2.32, 6.18, 20.22], [-1.51, 10.79, 20.2], [-4.58, 6.49, 20.25], [-6.84, 6.8, 20.4], [-0.71, 1.93, 20.61], [-4.39, 12.75, 20.48], [-0.84, 8.66, 20.51], [-1.31, 13.85, 21.88], [-3.94, 7.78, 22.03], [2.36, 9.52, 22.05], [-5.08, 5.2, 22.05], [1.4, 11.68, 22.09], [-4.81, 15.81, 22.11], [-2.48, 3.48, 22.28], [-0.97, 11.72, 22.19], [-3.5, 13.99, 22.3], [-1.64, 1.33, 22.51], [-10.0, 8.57, 23.4], [-4.71, 6.57, 23.83], [-7.03, 6.04, 24.0], [-3.61, 10.5, 24.07], [-4.39, 12.76, 23.93], [1.49, 8.71, 23.91], [-2.41, 6.7, 24.17], [0.97, 11.15, 24.19], [-1.33, 10.62, 24.02], [3.76, 8.76, 24.89], [-3.93, 9.56, 36.14], [-4.21, 7.99, 33.84], [-3.93, 9.56, 31.41], [-4.22, 8.04, 28.93], [-3.82, 9.87, 26.09], [-6.42, 8.38, 36.14], [-6.7, 6.81, 33.84], [-6.43, 8.38, 31.41], [-6.67, 6.82, 28.91], [-6.18, 8.47, 26.39], [-1.99, 7.59, 36.14], [-2.26, 6.02, 33.84], [-1.99, 7.59, 31.41], [-2.31, 6.03, 28.99], [-2.16, 7.35, 26.08], [-4.48, 6.42, 36.14], [-4.76, 4.85, 33.84], [-4.48, 6.42, 31.41], [-4.74, 4.77, 29.05], [-4.59, 6.26, 26.87], [-6.98, 5.24, 36.14], [-1.16, 12.3, 33.84], [-6.98, 5.24, 31.41], [-1.18, 12.38, 29.03], [-7.06, 5.38, 25.92], [-3.37, 12.69, 36.14], [-3.65, 11.12, 33.84], [-3.37, 12.69, 31.41], [-3.64, 11.13, 28.98], [-3.31, 12.84, 26.79], [-0.04, 5.63, 36.14], [-0.32, 4.06, 33.84], [-0.05, 5.63, 31.41], [-0.36, 4.01, 29.03], [-0.16, 5.55, 26.8], [-2.54, 4.46, 36.14], [-2.82, 2.89, 33.84], [-2.54, 4.46, 31.41], [-2.84, 2.8, 29.02], [-2.66, 4.31, 26.81], [1.06, 11.91, 36.14], [0.79, 10.34, 33.84], [1.06, 11.91, 31.41], [0.76, 10.34, 28.97], [1.02, 11.77, 26.07], [-1.43, 10.73, 36.14], [-1.71, 9.16, 33.84], [-1.43, 10.73, 31.41], [-1.72, 9.11, 29.0], [-1.41, 10.79, 26.91], [1.9, 3.67, 36.14], [-10.59, 10.73, 33.84], [1.9, 3.67, 31.41], [-10.59, 10.73, 29.02], [1.88, 3.7, 26.8], [-0.6, 2.49, 36.14], [-0.88, 0.93, 33.84], [-0.6, 2.49, 31.41], [-0.88, 0.91, 28.95], [-0.58, 2.51, 26.31], [3.01, 9.95, 36.14], [2.73, 8.38, 33.84], [3.01, 9.95, 31.41], [2.7, 8.34, 28.91], [2.98, 9.88, 26.54], [0.51, 8.77, 36.14], [0.23, 7.2, 33.84], [0.51, 8.77, 31.41], [0.21, 7.16, 29.03], [0.39, 8.64, 26.82], [-8.37, 10.34, 36.14], [-8.64, 8.77, 33.84], [-8.37, 10.34, 31.41], [-8.61, 8.83, 29.0], [-8.26, 10.46, 26.28], [-10.86, 9.16, 36.14], [-5.04, 16.22, 33.84], [-10.86, 9.16, 31.41], [-5.05, 16.22, 29.01], [-10.85, 9.13, 26.84], [4.95, 7.99, 36.14], [-7.54, 15.05, 33.84], [4.95, 7.99, 31.41], [-7.55, 15.06, 28.99], [4.88, 7.98, 26.62], [2.45, 6.81, 36.14], [2.17, 5.24, 33.84], [2.45, 6.81, 31.41], [2.17, 5.25, 29.0], [2.3, 6.6, 26.2], [-8.92, 7.2, 36.14], [-3.1, 14.26, 33.84], [-8.92, 7.2, 31.41], [-3.08, 14.33, 29.02], [-8.81, 7.31, 26.79], [-5.32, 14.65, 36.14], [-5.59, 13.09, 33.84], [-5.32, 14.66, 31.41], [-5.58, 13.16, 29.02], [-5.35, 14.79, 26.22], [-7.81, 13.48, 36.14], [-8.09, 11.91, 33.84], [-7.81, 13.48, 31.41], [-8.07, 11.9, 29.0], [-7.82, 13.49, 26.77], [-5.87, 11.52, 36.14], [-6.15, 9.95, 33.84], [-5.87, 11.52, 31.41], [-6.12, 9.96, 28.97], [-5.8, 11.64, 26.81]], "relaxed_positions_A": [[1.73, 5.12, 7.11], [5.41, 7.99, 7.08], [-7.06, 9.45, 7.06], [-8.28, 13.76, 7.15], [-7.83, 11.55, 7.31], [-1.75, 7.25, 7.33], [-5.72, 11.9, 7.46], [2.04, 3.06, 7.4], [-0.43, 5.51, 7.27], [-4.91, 9.81, 7.49], [-0.76, 8.54, 8.7], [4.39, 6.59, 8.69], [2.03, 6.39, 8.82], [-0.49, 2.27, 8.98], [-1.5, 4.28, 8.95], [-7.66, 8.61, 9.01], [-5.61, 14.95, 9.1], [-8.19, 10.8, 9.34], [-10.52, 10.64, 9.3], [-5.42, 8.72, 9.35], [-1.33, 7.39, 10.71], [-5.62, 11.87, 10.76], [-8.14, 14.23, 10.74], [-0.47, 5.25, 10.84], [1.72, 5.67, 10.94], [-4.4, 9.99, 10.92], [2.05, 3.47, 11.01], [0.83, 7.83, 11.08], [-11.36, 9.42, 11.1], [-7.81, 12.02, 11.16], [3.9, 8.62, 12.47], [-4.77, 13.08, 12.55], [-2.32, 6.71, 12.56], [-8.43, 10.47, 12.71], [4.58, 6.47, 12.79], [1.53, 2.16, 12.79], [-0.73, 2.48, 12.88], [2.32, 6.24, 13.02], [1.72, 8.49, 13.03], [-6.95, 12.95, 13.11], [-4.38, 9.57, 14.42], [2.2, 3.51, 14.5], [-0.85, 5.11, 14.51], [-11.21, 9.49, 14.59], [-1.72, 7.27, 14.66], [-7.82, 11.59, 14.66], [0.47, 7.7, 14.74], [5.11, 7.37, 14.82], [-6.58, 9.72, 14.83], [1.33, 5.53, 14.9], [-6.83, 12.86, 16.21], [1.33, 2.3, 16.29], [-4.05, 10.74, 16.3], [2.58, 6.61, 16.44], [-7.63, 8.63, 16.53], [-1.53, 4.32, 16.53], [-8.68, 10.65, 16.62], [-2.05, 6.52, 16.76], [-7.43, 14.96, 16.77], [0.73, 4.4, 16.85], [-7.43, 11.73, 18.16], [0.47, 7.54, 18.23], [-11.21, 9.89, 18.24], [-6.58, 9.56, 18.32], [-4.38, 9.99, 18.4], [1.72, 5.67, 18.4], [5.11, 7.77, 18.48], [-5.25, 12.15, 18.55], [-8.3, 13.75, 18.56], [-1.72, 7.69, 18.64], [0.89, 4.33, 20.0], [-7.86, 8.77, 20.01], [-8.4, 11.03, 20.08], [-5.42, 14.74, 20.16], [-10.66, 10.78, 20.27], [4.55, 6.47, 20.28], [2.32, 6.79, 20.42], [-3.79, 10.51, 20.54], [-1.28, 4.21, 20.5], [-10.04, 8.6, 20.51], [1.77, 5.31, 22.03], [5.21, 7.83, 22.1], [-7.03, 9.37, 21.98], [-8.12, 13.79, 22.08], [-7.82, 11.54, 22.25], [-1.7, 7.37, 22.1], [-5.59, 11.93, 22.26], [2.08, 3.11, 22.28], [-0.44, 5.52, 22.29], [-4.89, 9.72, 22.43], [-0.54, 8.82, 23.2], [4.5, 6.55, 23.79], [2.24, 6.61, 23.96], [-0.54, 2.47, 24.17], [-1.49, 4.55, 23.96], [-7.91, 8.27, 23.79], [-5.48, 14.75, 24.12], [-8.25, 10.5, 24.24], [-10.55, 10.52, 24.03], [-5.7, 8.51, 24.29], [-1.32, 13.75, 7.11], [-3.74, 7.99, 7.08], [2.09, 9.45, 7.06], [-5.23, 5.13, 7.15], [1.32, 11.55, 7.31], [-4.8, 15.88, 7.33], [-2.67, 3.27, 7.46], [-1.01, 11.7, 7.4], [-3.49, 14.14, 7.27], [4.25, 9.81, 7.49], [-9.91, 8.54, 8.7], [-4.77, 6.59, 8.69], [-7.12, 6.39, 8.82], [-3.54, 10.9, 8.98], [-4.55, 12.91, 8.95], [1.5, 8.61, 9.01], [-2.56, 6.32, 9.1], [0.96, 10.8, 9.34], [-1.37, 10.64, 9.3], [3.73, 8.72, 9.35], [-4.38, 16.02, 10.71], [-2.57, 3.24, 10.76], [-5.09, 5.6, 10.74], [-3.53, 13.88, 10.84], [-7.43, 5.67, 10.94], [-1.35, 1.36, 10.92], [-1.0, 12.1, 11.01], [-8.32, 7.83, 11.08], [-2.2, 9.42, 11.1], [-4.76, 3.39, 11.16], [-5.25, 8.62, 12.47], [-1.72, 4.45, 12.55], [-5.38, 15.34, 12.56], [0.73, 10.47, 12.71], [-4.58, 6.47, 12.79], [-1.53, 10.79, 12.79], [-3.78, 11.11, 12.88], [-6.83, 6.24, 13.02], [-7.43, 8.49, 13.03], [-3.9, 4.32, 13.11], [-1.33, 0.94, 14.42], [-0.85, 12.14, 14.5], [-3.9, 13.74, 14.51], [-2.05, 9.49, 14.59], [-4.77, 15.9, 14.66], [1.33, 11.59, 14.66], [-8.68, 7.7, 14.74], [-4.05, 7.37, 14.82], [2.58, 9.72, 14.83], [-1.72, 14.16, 14.9], [-3.78, 4.23, 16.21], [-1.72, 10.93, 16.29], [-1.0, 2.11, 16.3], [-6.58, 6.61, 16.44], [1.53, 8.63, 16.53], [-4.58, 12.95, 16.53], [0.47, 10.65, 16.62], [-5.11, 15.15, 16.76], [-4.38, 6.33, 16.77], [-2.32, 13.03, 16.85], [-4.38, 3.1, 18.16], [-8.68, 7.54, 18.23], [-2.05, 9.89, 18.24], [2.58, 9.56, 18.32], [-1.33, 1.36, 18.4], [-7.43, 5.67, 18.4], [-4.05, 7.77, 18.48], [-2.2, 3.52, 18.55], [-5.25, 5.12, 18.56], [-10.88, 7.69, 18.64], [-2.22, 12.93, 19.91], [1.35, 8.78, 20.04], [0.75, 11.01, 20.02], [-2.32, 6.16, 20.18], [-1.52, 10.78, 20.22], [-4.57, 6.49, 20.26], [-6.84, 6.8, 20.36], [-0.71, 1.92, 20.59], [-4.38, 12.75, 20.5], [-0.84, 8.65, 20.47], [-1.29, 13.85, 21.87], [-3.93, 7.79, 22.0], [2.36, 9.52, 22.0], [-5.07, 5.2, 22.02], [1.41, 11.68, 22.07], [-4.82, 15.8, 22.12], [-2.48, 3.47, 22.26], [-0.98, 11.73, 22.17], [-3.48, 13.99, 22.27], [-1.65, 1.3, 22.55], [-9.97, 8.66, 23.23], [-4.71, 6.57, 23.82], [-7.01, 6.01, 23.95], [-3.6, 10.51, 24.05], [-4.42, 12.79, 23.92], [1.48, 8.73, 23.89], [-2.41, 6.71, 24.14], [0.96, 11.14, 24.12], [-1.33, 10.62, 23.99], [3.79, 8.77, 24.77], [-3.92, 9.58, 36.16], [-4.2, 8.01, 33.87], [-3.92, 9.58, 31.44], [-4.23, 8.06, 28.95], [-3.82, 9.97, 26.1], [-6.42, 8.41, 36.16], [-6.7, 6.84, 33.87], [-6.42, 8.41, 31.44], [-6.65, 6.84, 28.92], [-6.12, 8.47, 26.36], [-1.98, 7.62, 36.16], [-2.26, 6.05, 33.87], [-1.98, 7.62, 31.44], [-2.31, 6.07, 28.99], [-2.19, 7.3, 26.08], [-4.48, 6.44, 36.16], [-4.75, 4.88, 33.87], [-4.48, 6.45, 31.44], [-4.72, 4.8, 29.06], [-4.58, 6.24, 26.86], [-6.97, 5.27, 36.16], [-1.15, 12.33, 33.87], [-6.97, 5.27, 31.44], [-1.17, 12.38, 29.04], [-7.04, 5.41, 25.91], [-3.37, 12.72, 36.16], [-3.64, 11.15, 33.87], [-3.37, 12.72, 31.44], [-3.64, 11.16, 29.01], [-3.31, 12.88, 26.79], [-0.04, 5.66, 36.16], [-0.32, 4.09, 33.87], [-0.04, 5.66, 31.44], [-0.36, 4.04, 29.04], [-0.16, 5.5, 26.76], [-2.53, 4.48, 36.16], [-2.81, 2.92, 33.87], [-2.53, 4.48, 31.44], [-2.83, 2.81, 29.04], [-2.67, 4.27, 26.81], [1.07, 11.94, 36.16], [0.79, 10.37, 33.87], [1.07, 11.94, 31.44], [0.77, 10.34, 28.98], [1.01, 11.71, 26.04], [-1.42, 10.76, 36.16], [-1.7, 9.19, 33.87], [-1.43, 10.76, 31.44], [-1.7, 9.16, 29.02], [-1.41, 10.82, 26.89], [1.9, 3.7, 36.16], [-10.58, 10.76, 33.87], [1.9, 3.7, 31.44], [-10.57, 10.78, 29.05], [1.94, 3.74, 26.75], [-0.59, 2.52, 36.16], [-0.87, 0.95, 33.87], [-0.59, 2.52, 31.44], [-0.88, 0.92, 28.97], [-0.59, 2.49, 26.29], [3.01, 9.98, 36.16], [2.74, 8.41, 33.87], [3.01, 9.98, 31.44], [2.7, 8.35, 28.91], [2.94, 9.82, 26.52], [0.52, 8.8, 36.16], [0.24, 7.23, 33.87], [0.52, 8.8, 31.44], [0.2, 7.17, 29.05], [0.34, 8.63, 26.79], [-8.36, 10.37, 36.16], [-8.64, 8.8, 33.87], [-8.36, 10.37, 31.44], [-8.59, 8.87, 29.01], [-8.21, 10.47, 26.24], [-10.86, 9.19, 36.16], [-5.03, 16.25, 33.87], [-10.86, 9.19, 31.44], [-5.01, 16.28, 29.02], [-10.79, 9.25, 26.83], [4.96, 8.01, 36.16], [-7.53, 15.08, 33.87], [4.95, 8.02, 31.44], [-7.53, 15.1, 29.02], [4.92, 8.05, 26.56], [2.46, 6.84, 36.16], [2.18, 5.27, 33.87], [2.46, 6.84, 31.44], [2.17, 5.27, 29.02], [2.27, 6.58, 26.13], [-8.91, 7.23, 36.16], [-3.09, 14.29, 33.87], [-8.91, 7.23, 31.44], [-3.07, 14.36, 29.04], [-8.78, 7.39, 26.77], [-5.31, 14.68, 36.16], [-5.59, 13.11, 33.87], [-5.31, 14.68, 31.44], [-5.58, 13.19, 29.01], [-5.3, 14.88, 26.19], [-7.8, 13.51, 36.16], [-8.08, 11.94, 33.87], [-7.81, 13.51, 31.44], [-8.05, 11.95, 29.0], [-7.77, 13.63, 26.73], [-5.86, 11.54, 36.16], [-6.14, 9.98, 33.87], [-5.86, 11.55, 31.44], [-6.1, 10.02, 28.97], [-5.82, 11.71, 26.76]], "largest_force_eV_per_A": 0.075}, "run_times": ["structure search with the learned potential PET-MAD and D3 (310 atoms): 545 s on 16 vCPUs (Intel Xeon).", "r²SCAN+rVV10 potentials and edges of a bulk crystal in our DFT code (40 atoms): 9 s on 16 vCPUs (AMD EPYC).", "HSE06 band edges of a bulk crystal in our DFT code (40 atoms): 116 s on 60 vCPUs (AMD EPYC).", "r²SCAN+rVV10 relaxation of a slab in our DFT code, 5 runs (110 to 310 atoms): 241 to 3,923 s each on 16 vCPUs (AMD EPYC).", "r²SCAN+rVV10 single point of a slab in our DFT code, 2 runs (310 atoms): 564 to 1,061 s each on 60 vCPUs (AMD EPYC, Intel Xeon).", "r²SCAN+rVV10 single point of a slab in our DFT code, 3 runs (110 to 200 atoms): 118 to 274 s each on 16 vCPUs (AMD EPYC)."]}